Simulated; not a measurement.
{"title": "Diffusion of Ga through Ti₅Si₃, as an interstitial", "series": ["Ga in silicides, between the sites", "Guests in Ti₅Si₃, between the sites"], "method": "Plane-wave PAW DFT in our DFT code, in a neutral periodic cell of the ideal crystal, of fixed size, at 0 K, with no zero-point energy or spin–orbit coupling. The learned potential PET-OMat-S 1.0 proposed starting structures, and gives none of the values. r²SCAN relaxed them with quicker settings: a 2×2×2 k-mesh, a smearing of 0.2 eV, coarser grids, larger cores for a host's late metals, and plane waves that fade out around 390 eV. r²SCAN's energies are single points at those structures, on a 5×5×5 mesh (interpolated from a coarser one) with that cutoff at 390 eV and a search for lower electronic and magnetic states, and are extrapolated from a smearing of 0.1 eV to none. PBEsol, RPBE and optB86b-vdW gave single points on the coarse mesh, with spin only where r²SCAN has moments and with those structures stretched to each one's own lattice, and take r²SCAN's correction for the mesh.", "search": "The potential found 7 forms and tried 51 paths between them. r²SCAN then made 15 relaxations, screened the saddles that could matter by single points, and made 4 climbing-image elastic bands, from bent starts. No saddle's vibrations were calculated. The search lets the guest push out a host atom that stays near, but adds no other defect to the ideal crystal. This is diffusion through the perfect lattice, while in a real film grain boundaries are often much faster.", "definitions": "The migration barrier is the highest saddle of the lowest path found on which the guest can travel without end, over the defect's lowest form. The highest saddle over the guest's own element is the solution energy plus the barrier. The guest comes from orthorhombic (α) Ga. A relaxation volume is by how much the defect would swell the crystal at a fixed shape (which the bulk modulus also assumes), and directions are on the conventional cell's three axes.", "known_errors": "Interstitials' barriers in compounds haven't been checked against measurements. In tests, a final mesh 1.6 times as dense moved 9 barriers by 0.01 eV on average (0.4% of their size, and 0.03 eV at most), and 21 vacancies' formation energies by 0.03 eV on average (1.4% of their size, and 0.13 eV at most). Cells of twice the size moved 14 barriers by 0.09 eV on average (3.0% of their size, and 0.39 eV at most), and 12 vacancies' formation energies by 0.07 eV on average (2.3% of their size, and 0.29 eV at most). VASP in our DFT code's place moved 7 barriers by 0.01 eV on average (0.3% of their size, and 0.02 eV at most), and 4 vacancies' formation energies by 0.01 eV on average (0.3% of their size, and 0.02 eV at most). The search can miss a lower path or form. Of 53 routes that a test searched again, twice as hard and with other potentials, 4 ended with a saddle or a resting form over 0.1 eV lower, and 2 with one that much higher, by up to 23% of the barrier. ", "host": {"name": "Ti₅Si₃", "structure": "Mn₅Si₃ type", "space_group": "P6_3/mcm (193)", "r²SCAN lattice constants, Å": [7.444, 7.444, 5.113], "r²SCAN bulk modulus, GPa": 148, "supercell": "144 sites, at least 12.89 Å from their images", "formation energy, eV per atom": {"r²SCAN": -0.81, "PBEsol": -0.84, "RPBE": -0.75, "optB86b-vdW": -0.78}, "r²SCAN chemical potentials, in eV from the pure elements'": {"Ti-rich": {"Ti": 0.0, "Si": -2.17}, "Si-rich": {"Ti": -1.3, "Si": 0.0}}}, "values": {"migration barrier, eV": {"r²SCAN": 1.99, "PBEsol": 1.91, "RPBE": 1.96, "optB86b-vdW": 1.9}, "solution energy, eV": {"r²SCAN": 0.52, "PBEsol": 0.38, "RPBE": 0.53, "optB86b-vdW": 0.37}, "highest saddle over the guest's own element, eV": {"r²SCAN": 2.51, "PBEsol": 2.29, "RPBE": 2.48, "optB86b-vdW": 2.27}, "directions": "That barrier is for travel along [0 0 1] or any equivalent.", "migration barrier in all three dimensions (an upper bound), eV": {"r²SCAN": 4.64, "PBEsol": 4.56, "RPBE": 4.39, "optB86b-vdW": 4.49}, "with the guest never resting on a host atom's site": {"lowest such form over the lowest of all, eV": {"r²SCAN": 0.19, "PBEsol": 0.15, "RPBE": 0.23, "optB86b-vdW": 0.17}, "migration barrier from that form, eV": {"r²SCAN": 1.8, "PBEsol": 1.76, "RPBE": 1.73, "optB86b-vdW": 1.73}}, "agreement": "r²SCAN, PBEsol, RPBE and optB86b-vdW put the migration barrier from 1.90 to 1.99 eV, a spread of 5% of r²SCAN's value."}, "rates": {"about": "Each is log₁₀ of a rate in s⁻¹, as ν exp(−E/kT) with that functional's energy. ν is 4.3 THz, the frequency in a sine-shaped well of the limiting hop's r²SCAN height, length and mass. That leaves out the entropy and the number of equivalent hops, which can add two or more decades, and an error of 0.1 eV is 0.75 decades at 400 °C.", "one interstitial's passages over the highest saddle": {"100 °C": {"r²SCAN": -14.3, "PBEsol": -13.2, "RPBE": -13.8, "optB86b-vdW": -13.0}, "400 °C": {"r²SCAN": -2.3, "PBEsol": -1.7, "RPBE": -2.0, "optB86b-vdW": -1.6}, "800 °C": {"r²SCAN": 3.3, "PBEsol": 3.7, "RPBE": 3.4, "optB86b-vdW": 3.7}}}, "the lowest form, in r²SCAN": {"form": "The guest is on a site of Si, 0.01 Å from its centre. An atom of Si (3.1 Å from the guest) lies off the sites, 2.41 Å from an atom of Ti.", "guest's nearest atoms' distances, Å": {"Ti": [2.62, 2.63, 2.66, 2.66, 2.66, 2.66, 2.71, 2.83, 2.88], "Si": [3.0, 3.01, 3.14]}, "guest's moment, μB": 0.0, "relaxation volume, Å³": 15.5, "atoms around the guest (x y z from it, Å)": "Ti 2.49 0.83 -0.12; Ti -0.53 2.57 -0.12; Ti 1.48 -1.79 -1.30; Ti -2.29 0.39 -1.30; Ti -2.30 0.37 1.28; Ti 1.48 -1.81 1.28; Ti -1.36 -2.35 -0.02; Ti 0.53 0.92 -2.63; Ti 0.48 0.83 2.72; Si -0.82 -1.42 2.52; Si -0.81 -1.40 -2.55; Si 1.44 2.49 1.26"}, "the highest saddle, in r²SCAN": {"on a hop in which": "the guest moves 2.56 Å", "guest's nearest atoms' distances, Å": {"Ti": [2.31, 2.31, 2.31], "Si": [2.9, 2.9, 2.91]}, "guest's moment, μB": 0.0, "relaxation volume, Å³": 17.7, "atoms around the guest (x y z from it, Å)": "Ti 1.15 2.00 0.00; Ti -2.31 -0.01 0.00; Ti 1.15 -2.01 0.00; Si 2.90 0.00 0.00; Si -1.45 2.51 0.00; Si -1.45 -2.52 0.00; Ti -0.93 1.61 2.52; Ti -0.94 1.61 -2.52; Ti 1.86 0.00 2.52; Ti 1.86 0.00 -2.52; Ti -0.94 -1.62 -2.52; Ti -0.94 -1.62 2.52"}, "path": {"about": "Energies here are r²SCAN's with the quicker settings, over form A, which is the lowest with the final ones. These hops can be repeated without end, and each round advances the guest by 2.56 Å along [0 0 1] on average.", "forms": {"A": {"energy, eV": 0.0, "form": "The guest is on a site of Si, 0.01 Å from its centre. An atom of Si (3.1 Å from the guest) lies off the sites, 2.41 Å from an atom of Ti."}, "B": {"energy, eV": 0.16, "form": "The guest lies off the sites, 2.26 Å from the nearest."}}, "hops": [{"from": "B", "to": "B", "in which": "the guest moves 2.56 Å", "top, eV": 1.91}]}, "run_times": ["r²SCAN relaxation of the perfect supercell, in our DFT code (144 atoms): 132 s on 16 vCPUs (AMD EPYC).", "r²SCAN single points at the full cutoff, on the fine mesh with a search for lower electronic states, and on the coarse mesh, in our DFT code, 5 runs (144 to 145 atoms): 1,320 to 3,023 s each on 32 vCPUs (AMD EPYC, Intel Xeon).", "single points in PBEsol, RPBE, optB86b-vdW, in our DFT code, 2 runs (144 to 145 atoms): 230 to 5,844 s each on 8 vCPUs (AMD EPYC, Intel Xeon).", "relaxations of a reference crystal or molecule in each functional, in our DFT code, 8 runs (2 to 16 atoms): 5 to 217 s each on 8 vCPUs (AMD EPYC, Intel Xeon).", "a search for forms and paths with the learned potential PET-OMat-S 1.0, which only proposes structures (145 atoms): 922 s on 8 vCPUs (Intel Xeon).", "a stretch of the search for the lowest path, which is many r²SCAN relaxations and elastic bands, in our DFT code, 3 runs (145 atoms): 7 to 6,609 s each on 16 vCPUs (Intel Xeon)."]}